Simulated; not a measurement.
{"series": "Adsorption of aniline on layered materials", "what_changes": "the material", "about": "These values are gathered from the members' own records, and the series may have further members that aren't given here. A pair of members is compared in the methods that have both. The methods disagree on it if two put it in opposite orders, each by more than any stated margin, and it's otherwise too close to tell if one is within that margin. Signs are counted likewise. A percentage is null where the mean size is within the margin. Agreement between methods doesn't show that they're right.", "quantities": [{"quantity": "adsorption energy, in eV", "methods_and_checks": ["Plane-wave PAW DFT, with one adsorbate in a periodic slab's cell. A learned potential proposed the poses, r²SCAN+rVV10 relaxed the best, and the other functionals took its lowest structure, which they relaxed again on metals and left as it was elsewhere, so another form may be lower in them. Each value is for the lowest structure found in which the adsorbate stays whole, counted from the clean slab and the free adsorbate, and is negative for binding. A member that reacted in every start, or in effect in its lowest structure, is missing. Reactions weren't searched for and no barrier was calculated, so a member with no remark on a lower product may be only metastable too. Members can also differ in their cell, as each one's coverage shows, and unlike surfaces in their slab's thickness and in how fully they're ended."], "members": [{"member": "a free sheet of graphene", "note": "0.8 per nm²; no bond to the surface", "r²SCAN+rVV10": -0.55, "rev-vdW-DF2": -0.52, "RPBE-D3": -0.51}, {"member": "graphite(0001)", "note": "0.8 per nm²; no bond to the surface", "r²SCAN+rVV10": -0.61, "rev-vdW-DF2": -0.57, "RPBE-D3": -0.55}, {"member": "a free monolayer of h-BN", "note": "0.7 per nm²; no bond to the surface; its class is unchecked against measurements", "r²SCAN+rVV10": -0.57, "rev-vdW-DF2": -0.52, "RPBE-D3": -0.51, "HSE06-D3": -0.59, "ωB97M-V": -0.66}, {"member": "a free monolayer of MoS₂", "note": "0.7 per nm²; no bond to the surface; its class is unchecked against measurements", "r²SCAN+rVV10": -0.64, "rev-vdW-DF2": -0.61, "RPBE-D3": -0.68, "HSE06-D3": -0.85, "ωB97M-V": -0.75}, {"member": "a free monolayer of MoSe₂", "note": "0.7 per nm²; no bond to the surface; its class is unchecked against measurements", "r²SCAN+rVV10": -0.63, "rev-vdW-DF2": -0.57, "RPBE-D3": -0.69, "HSE06-D3": -0.87, "ωB97M-V": -0.74}, {"member": "a free monolayer of WS₂", "note": "0.7 per nm²; no bond to the surface; its class is unchecked against measurements", "r²SCAN+rVV10": -0.63, "rev-vdW-DF2": -0.59, "RPBE-D3": -0.69, "HSE06-D3": -0.88, "ωB97M-V": -0.74}, {"member": "a free monolayer of WSe₂", "note": "0.7 per nm²; no bond to the surface; its class is unchecked against measurements", "r²SCAN+rVV10": -0.62, "rev-vdW-DF2": -0.56, "RPBE-D3": -0.7, "HSE06-D3": -0.89, "ωB97M-V": -0.74}], "agreement": {"margin": 0.05, "all methods": {"on_each_member's_sign": {"agree": 7, "disagree": 0}, "on_each_pair's_order": {"agree": 4, "disagree": 0, "too_close_to_tell": 17}}, "rev-vdW-DF2 against r²SCAN+rVV10": {"on_each_member's_sign": {"agree": 7, "disagree": 0}, "on_each_pair's_order": {"agree": 4, "disagree": 0, "too_close_to_tell": 17}, "mean_difference": 0.0443, "mean_absolute_difference_as_percent_of_the_mean_size": 7.3, "mean_absolute_difference_in_changes_between_members_as_percent_of_their_mean_size": null}, "RPBE-D3 against r²SCAN+rVV10": {"on_each_member's_sign": {"agree": 7, "disagree": 0}, "on_each_pair's_order": {"agree": 7, "disagree": 0, "too_close_to_tell": 14}, "mean_difference": -0.0114, "mean_absolute_difference_as_percent_of_the_mean_size": 9.4, "mean_absolute_difference_in_changes_between_members_as_percent_of_their_mean_size": null}, "HSE06-D3 against r²SCAN+rVV10": {"on_each_member's_sign": {"agree": 5, "disagree": 0}, "on_each_pair's_order": {"agree": 3, "disagree": 0, "too_close_to_tell": 7}, "mean_difference": -0.198, "mean_absolute_difference_as_percent_of_the_mean_size": 32.0, "mean_absolute_difference_in_changes_between_members_as_percent_of_their_mean_size": null}, "ωB97M-V against r²SCAN+rVV10": {"on_each_member's_sign": {"agree": 5, "disagree": 0}, "on_each_pair's_order": {"agree": 3, "disagree": 0, "too_close_to_tell": 7}, "mean_difference": -0.108, "mean_absolute_difference_as_percent_of_the_mean_size": 17.5, "mean_absolute_difference_in_changes_between_members_as_percent_of_their_mean_size": null}}}]}